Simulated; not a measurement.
{"property": "binding of a point defect to a dislocation", "host": "Mo", "host_structure": "bcc", "dislocation": "⟨100⟩ edge dislocation", "burgers_vector": "⟨100⟩, 3.13 Å long", "line": "⟨011⟩", "glide_plane": "{011}", "defect": "Ag in place of Mo", "series": ["Substitutes for Mo, and its vacancy, at the ⟨100⟩ edge dislocation in Mo, by defect", "Ag in place of Mo at the dislocations of Mo, by dislocation", "Substitutional Ag at the ⟨100⟩ edge dislocation in bcc elements, by host"], "definition": "The defect's energy in the perfect crystal less that at its best place found at the core, each over the same cell without it, so that a positive value means attraction. The defect is defined by the atoms added and removed, and may take any shape.", "cell": "A periodic cell of 588 atoms, 8.9 Å long along the line, has two straight dislocations of opposite sign. Each lies 20 Å from the nearest other, and the cell was strained to cancel its mean normal stresses across the line, which leaves shear stresses of up to 0.5 GPa. One dislocation takes the defect.", "method": "Plane-wave PAW DFT in our DFT code, at 0 K, with no vibrations or spin–orbit coupling. Every run has a cutoff of 330 eV (the middle of its fade, and below the program's default for many elements) and Gaussian smearing of 0.25 eV. PBEsol relaxed the structures, at its own lattice. The values in r²SCAN and RPBE are single points on those, scaled to each one's own volume. Each supercell's energy follows our DFT code's search for lower electronic states, magnetic ones included. The reference is a perfect supercell of 252 atoms with the same length along the line. Forces are under 0.02 eV/Å, with the atoms over 11 Å across the line from the defect held, on a 1×1×2 k-mesh that is shifted by a quarter step. Half-shifted meshes of 2×2×7 and 3×3×7 in the two cells, run from the same moments with no new search, change PBEsol's binding by +0.00 eV, which is added to each method's value. They also decide between places within 0.08 eV.", "search": "At the core the learned potential PET-MAD made 47 relaxations, from unlike sites and from random leaps. DFT relaxed 4 structures: the lowest of those and some sites picked for their strain or bonding. The perfect crystal was searched likewise, with 1 in DFT.", "known_errors": "This kind of calculation narrowly missed its check against measurements. r²SCAN gave 9 of 13 bindings within a factor of 1.5 (median error 18%), while H in Al, N in Fe, O in Ta and Ag in Al were 36 to 70% too weak. Differences between like cases had 13 of 16 signs right, but a median error of 53%, where 50% was allowed. That covers only the hosts Al, Fe, Ni, Cu, Ag, Ta and W. In a test with embedded-atom potentials, this cell bound a vacancy 3% more strongly in W and 0% more strongly in Fe than a cell over twice as wide. In 5 DFT repeats, a line at least half as long again changed the binding by 0.015 eV (3%) on average. In 11 random cases, a search twice as wide and from another seed changed none by over 0.03 eV (3%). On nine bindings in Al, Cu, Mo and W, eight of them in smaller cells, r²SCAN in VASP differed by 0.012 eV (2%) on average, and by at most 0.035 eV (9%). On 27 in Al, Nb and Ta it differed by 0.029 eV (4%) on average, and most for Fe, whose moments differed too: by 0.12 eV (14%) in Ta, and by 0.23 eV in Nb, where our DFT code found no binding. In 58 tests of r²SCAN, PBEsol and RPBE on small cells, these settings gave forces within 0.5% of those at 600 eV with the default cores.", "binding_energy_eV": {"PBEsol": 1.31, "r²SCAN": 1.37, "RPBE": 1.34}, "agreement": "All find attraction. They span 0.06 eV, or 4% of their mean size.", "by_place": {"about": "PBEsol's binding at each unlike place that it relaxed, on the relaxations' mesh, plus the finer meshes' change of the best place's binding. So the other rows can be 0.1 eV off.", "columns": ["x from the core's middle (Å)", "y", "the clean site's volume (% over the crystal's)", "nearest atoms", "binding (eV)"], "rows": [[0.8, 1.2, 23.7, "9 Mo at 2.64–3.18 Å", 1.31], [-0.6, -0.9, 1.6, "9 Mo at 2.58–2.95 Å", 1.05], [0.8, -1.3, -6.2, "11 Mo at 2.58–3.12 Å", 0.84], [3.9, -14.6, -0.3, "14 Mo at 2.76–3.12 Å", 0.0, "between the dislocations"]]}, "structures_in_PBEsol": {"about": "Of the main states. Atoms are given in Å from the guest, with z along the line, and at the core y normal to {011}. The crystal's nearest neighbours are 2.71 Å apart. A Löwdin charge depends on its basis, and suits only a comparison of the two places.", "clean_core": {"atoms_unlike_the_crystal's_by_common_neighbour_analysis_in_4.43_ang_of_line": {"other": 12}}, "at_the_core": {"ang_from_the_core's_middle": 1.4, "side": "away from the extra half-plane (stretched)", "clean_site's_Voronoi_volume_percent_over_the_crystal's": 23.7, "nearest_atoms": "9 Mo at 2.64–3.18 Å", "ang_off_its_site": 0.67, "host_atoms_that_moved_over_0.3_bonds": 0, "Lowdin_charge_e": 0.48, "moment_added_to_the_cell_muB": 0.0, "atoms": ["Ag 0.00 0.00 0.00", "Mo 0.03 -2.64 0.00", "Mo -1.87 2.04 0.00", "Mo 1.93 2.01 0.00", "Mo 0.04 1.89 2.17", "Mo 0.04 1.89 -2.17", "Mo 2.28 -0.06 2.20", "Mo 2.29 -0.06 -2.20", "Mo -2.26 0.01 2.23", "Mo -2.25 0.01 -2.24", "Mo -1.38 -2.41 2.20", "Mo -1.38 -2.41 -2.20", "Mo -2.77 -2.24 0.00", "Mo 1.38 -2.44 2.23", "Mo 1.38 -2.44 -2.23", "Mo 2.81 -2.29 0.00", "Mo -3.88 0.05 0.00", "Mo 3.93 0.00 0.00"]}, "in_the_perfect_crystal": {"nearest_atoms": "14 Mo at 2.77–3.10 Å", "ang_off_its_site": 0.0, "host_atoms_that_moved_over_0.3_bonds": 0, "Lowdin_charge_e": 0.56, "moment_added_to_the_cell_muB": 0.0, "atoms": ["Ag 0.00 0.00 0.00", "Mo -1.60 0.00 -2.26", "Mo 1.60 0.00 2.27", "Mo -1.60 -2.27 0.00", "Mo 1.60 2.27 0.00", "Mo -1.60 2.27 0.00", "Mo -1.60 0.00 2.27", "Mo 1.60 0.00 -2.27", "Mo 1.61 -2.26 0.00", "Mo 0.00 -2.19 -2.18", "Mo 0.00 2.19 2.19", "Mo 0.00 2.19 -2.19", "Mo 0.00 -2.19 2.19", "Mo -3.09 0.00 0.00", "Mo 3.10 0.00 0.00"]}}, "run_times": ["PBEsol relaxation of the host alone in the dipole's cell, with a search for lower electronic states, in our DFT code (588 atoms): 166 s on one H200.", "a search of a defect's sites and shapes, with the learned potential PET-MAD, 2 runs (252 to 588 atoms): 169 to 186 s each on 16 vCPUs (AMD EPYC).", "PBEsol relaxation of the defect in the dipole's cell, with a search for lower electronic states, in our DFT code, 4 runs (588 atoms): 164 to 185 s each on one H200.", "PBEsol single point of the host alone in the dipole's cell, on a finer mesh, in our DFT code (588 atoms): 70 s on one H200.", "PBEsol single point of the defect in the dipole's cell, on a finer mesh, in our DFT code (588 atoms): 67 s on one H200.", "r²SCAN single point of the defect in the dipole's cell, with a search for lower electronic states, in our DFT code (588 atoms): 261 s on one H200.", "r²SCAN single point of the host alone in the dipole's cell, with a search for lower electronic states, in our DFT code (588 atoms): 254 s on one H200.", "RPBE single point of the defect in the dipole's cell, with a search for lower electronic states, in our DFT code (588 atoms): 140 s on one H200.", "RPBE single point of the host alone in the dipole's cell, with a search for lower electronic states, in our DFT code (588 atoms): 136 s on one H200.", "PBEsol relaxation of the host alone in the perfect supercell, with a search for lower electronic states, in our DFT code (252 atoms): 1,207 s on 16 vCPUs (AMD EPYC).", "PBEsol relaxation of the defect in the perfect supercell, with a search for lower electronic states, in our DFT code (252 atoms): 1,684 s on 16 vCPUs (Intel Xeon).", "PBEsol single point of the host alone in the perfect supercell, on a finer mesh, in our DFT code (252 atoms): 23 s on one H200.", "PBEsol single point of the defect in the perfect supercell, on a finer mesh, in our DFT code (252 atoms): 31 s on one H200.", "r²SCAN single point of the defect in the perfect supercell, with a search for lower electronic states, in our DFT code (252 atoms): 3,263 s on 16 vCPUs (AMD EPYC).", "r²SCAN single point of the host alone in the perfect supercell, with a search for lower electronic states, in our DFT code (252 atoms): 2,073 s on 16 vCPUs (AMD EPYC).", "RPBE single point of the defect in the perfect supercell, with a search for lower electronic states, in our DFT code (252 atoms): 1,214 s on 16 vCPUs (AMD EPYC).", "RPBE single point of the host alone in the perfect supercell, with a search for lower electronic states, in our DFT code (252 atoms): 1,298 s on 16 vCPUs (AMD EPYC)."]}